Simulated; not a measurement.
{"material": "Pbam PbZrO₃(011) on I4₁/a BaMoO₄(101)", "family": "junctions of semiconductors and insulators", "design": {"substrate": "BaMoO4", "film": "PbZrO3", "fit": 1}, "method": "One abrupt interface between two stoichiometric slabs in vacuum, at 0 K, with the film strained to the substrate. Indices are on the axes of each space group's standard setting. Each crystal was relaxed beforehand in r²SCAN+rVV10 in VASP. The learned potential PET-MAD ranked its faces and endings, and with D3 chose the arrangement, and but for magnetic metals and some other magnets set the film's thinning and inner displacements and each slab's far face, which DFT holds as they are. r²SCAN+rVV10 in our DFT code (PAW, 480 eV, dipole correction) relaxed up to 6 Å on each side of the interface, and the same atoms of each slab alone, for up to three pairs of endings. The values are those of the pair with the highest work of separation less the cost of its two cuts, which is the potential's less what the bare slabs gain in DFT. Band edges are those of the unstrained bulk crystals in HSE06, plus any spin–orbit shift from r²SCAN in VASP, lined up by the atoms' potentials in each slab's middle, and followed to the interface along any field there.", "check_against_measurements": {"summary": "The valence offsets were compared with published measurements on 103 pairs, whatever face was measured, and the conduction offsets on 40, many of them derived from measured gaps. They were 0.91 and 0.93 eV off (root mean square). Half of the valence offsets were within 0.38 eV, but 19 missed by over 1 eV, and the worst by 3.9 eV. Sorted afterwards, those with a face that is said to be made neutral by a partly filled plane, or with a warning of a field, did no better than predicting no change, and those with a gap of over 6 eV were about 1.2 eV off. The work and the dipole are unchecked. About a fifth of the library was added after this comparison: most of its magnets, ordered alloys and semimetals, every crystal of over 24 atoms, and those with Pr, Nd or a noble gas.", "properties": {"valence offset": {"bar": "missed, with a mean error in a change of 0.92 eV, against a bar of 0.35 and 1.76 for predicting no change", "least_change_taken_as_resolved": "0.95 eV"}, "conduction offset": {"bar": "missed, with a mean error in a change of 0.70 eV, against a bar of 0.35 and 1.42 for predicting no change", "least_change_taken_as_resolved": "0.95 eV"}}}, "known_limit": "Our DFT code often warns that a k-mesh, which is shifted off Γ, lacks the crystal's symmetry. For 107 bulk crystals with that warning, the HSE06 gaps were within 0.1 eV of VASP's. Its effect on the slabs is untested.", "warnings": ["Only those faces of PbZrO₃ that have small cells were tried, so it may have one of lower energy.", "Nothing tests how far the two crystals would react in time, or whether this interface could be grown. Other faces, endings or oxygen contents can give very different values."], "caution": "Some of these results are doubtful; see the notes after them.", "substrate": {"formula": "BaMoO4", "space_group": "I4_1/a", "lattice_lengths_A": [5.588, 5.588, 12.626], "face": "(101)", "cells_in_the_ending": 1, "outer_planes_before_relaxing": "BaO, O at 0.5 Å, O at 1.0 Å, MoO at 1.4 Å", "on_the_relaxed_bare_face": "each element's outermost atom lies at a depth of 0.0 Å for O, 0.1 Å for Ba and 1.1 Å for Mo", "hse06_gap_eV": 5.52, "r2scan_rvv10_gap_without_spin_orbit_coupling_eV": 4.45, "spin_orbit_coupling_included": true, "bare_ionisation_energy_eV": 6.6, "bare_electron_affinity_eV": 1.08}, "film": {"formula": "PbZrO3", "space_group": "Pbam", "lattice_lengths_A": [5.88, 11.804, 8.193], "face": "(011)", "cells_in_the_ending": 1, "outer_planes_before_relaxing": "O, O at 0.4 Å, Pb₂Zr₂O at 1.1 Å, O at 1.4 Å (the cut goes through a plane of O₂, and leaves it partly filled, with O)", "on_the_relaxed_bare_face": "each element's outermost atom lies at a depth of 0.0 Å for O, 0.4 Å for Pb and 1.5 Å for Zr", "note": "The lattice lengths are the unstrained crystal's, and the bare levels the strained film's.", "hse06_gap_eV": 3.53, "r2scan_rvv10_gap_without_spin_orbit_coupling_eV": 3.12, "spin_orbit_coupling_included": true, "bare_ionisation_energy_eV": 6.27, "bare_electron_affinity_eV": 2.74}, "fit": "1 cell of PbZrO₃(011) on 2 of BaMoO₄(101), with [100] along [010], in 77.2 Å² and 216 atoms; the film is strained by −3.9% and −5.0% in the plane and +3.9% along its normal", "values": {"valence_offset_eV": 1.44, "conduction_offset_eV": -0.55, "work_of_separation_J_per_m2": 0.88, "shortest_distance_across_A": 2.25, "interface_dipole_eV": 1.11, "alignment": "straddling (type I), with the lower conduction edge in PbZrO₃ and the higher valence edge in PbZrO₃"}, "standard_errors": {}, "definitions": {"valence_offset_eV": "The film's valence edge less the substrate's.", "conduction_offset_eV": "The film's conduction edge less the substrate's.", "work_of_separation_J_per_m2": "The energy to part the interface into two relaxed slabs, with the film still strained.", "shortest_distance_across_A": "The shortest distance between an atom of the substrate and one of the film.", "interface_dipole_eV": "How far joining raises the film's levels against the substrate's, from where a common vacuum level puts them."}, "search": ["the learned potential PET-MAD, with D3's dispersion, relaxed 32 placings, and has a work of separation of 0.90 J/m² for this one", "BaMoO₄ ends, before relaxing and in one cell of its face, in BaO, O at 0.5 Å, O at 1.0 Å, MoO at 1.4 Å", "PbZrO₃ ends, before relaxing and in one cell of its face, in O, O at 0.4 Å, Pb₂Zr₂O at 1.1 Å, O at 1.4 Å (the cut goes through a plane of O₂, and leaves it partly filled, with O)"], "other_endings": [], "bonding": "shortest distance across 2.25 Å (Zr–O, the film's atom first); contacts within 1.17 times their covalent radii and 0.7 Å of both atoms' shortest: Zr–O 1.3 per nm² at 2.25 Å, Pb–O 1.3 per nm² at 2.37 Å, O–Ba 6.5 per nm² at 2.78–2.95 Å", "structure": {"cell_A": [[5.588, 0.0, 0.0], [0.0, 13.807, 0.0], [0.0, 0.0, 56.0]], "symbols": "Ba O O O Mo O O Mo O O O Ba Ba O O O Mo O O Mo O O O Ba Ba O O O Mo O O Mo O O O Ba Ba O O O Mo O O Mo O O O Ba Ba O O O Mo O O Mo O O O Ba Ba O O O Mo O O Mo O O O Ba Ba O O O Mo O O Mo O O O Ba Ba O O O Mo O O Mo O O O Ba O O O Pb Zr Zr Pb O O O O O O Pb Zr Zr Pb O O O O O O Pb Zr Zr Pb O O O O O O Pb Zr Zr Pb O O O O O O Pb Zr Zr Pb O O O O O O Pb Zr Zr Pb O O O O O O Pb Zr Zr Pb O O O O O O Pb Zr Zr Pb O O O O O O Pb Zr Zr Pb O O O O O O Pb Zr Zr Pb O O O O O O Pb Zr Zr Pb O O O O O O Pb Zr Zr Pb O O O", "substrate_atoms": 96, "positions_from_the_learned_potential_A": [[2.87, 1.94, 7.24], [1.74, 6.78, 7.12], [3.39, 4.45, 7.41], [0.62, 3.23, 7.99], [2.85, 5.93, 8.19], [1.46, 0.1, 8.45], [4.24, 1.82, 9.44], [0.0, 2.98, 9.61], [2.1, 5.57, 9.77], [4.93, 4.43, 10.38], [1.33, 2.36, 10.61], [2.8, 0.08, 10.88], [2.79, 4.14, 12.15], [4.29, 1.88, 12.39], [3.49, 6.72, 12.64], [0.69, 5.65, 13.12], [0.0, 1.25, 13.43], [1.3, 2.44, 13.66], [4.29, 4.08, 14.47], [0.0, 5.27, 14.71], [4.9, 0.87, 15.02], [4.9, 6.7, 15.49], [1.3, 4.64, 15.74], [2.79, 2.38, 15.98], [2.79, 6.4, 17.26], [4.29, 4.14, 17.5], [0.69, 2.08, 17.75], [3.49, 1.01, 18.23], [0.0, 3.51, 18.54], [1.3, 4.7, 18.77], [4.29, 6.34, 19.58], [2.79, 0.62, 19.82], [4.9, 3.13, 20.13], [2.1, 2.06, 20.6], [1.3, 6.9, 20.85], [2.79, 4.64, 21.09], [5.53, 1.75, 22.42], [4.31, 6.44, 22.8], [0.72, 4.45, 22.82], [3.51, 3.34, 23.3], [0.05, 5.8, 23.76], [3.78, 0.14, 23.89], [1.33, 2.09, 24.69], [2.62, 3.26, 24.84], [4.8, 5.33, 25.3], [1.89, 4.82, 25.34], [3.71, 2.7, 26.11], [4.04, 0.18, 26.5], [0.08, 8.84, 7.24], [4.53, 13.68, 7.12], [0.6, 11.35, 7.41], [3.41, 10.13, 7.99], [0.05, 12.84, 8.19], [4.26, 7.01, 8.45], [1.45, 8.73, 9.44], [2.79, 9.88, 9.61], [4.89, 12.48, 9.77], [2.14, 11.34, 10.38], [4.12, 9.27, 10.61], [0.01, 6.99, 10.88], [0.0, 11.04, 12.15], [1.5, 8.78, 12.39], [0.69, 13.62, 12.64], [3.49, 12.55, 13.12], [2.79, 8.15, 13.43], [4.09, 9.34, 13.66], [1.5, 10.98, 14.47], [2.79, 12.17, 14.71], [2.1, 7.77, 15.02], [2.1, 13.6, 15.49], [4.09, 11.54, 15.74], [0.0, 9.28, 15.98], [0.0, 13.3, 17.26], [1.5, 11.04, 17.5], [3.49, 8.98, 17.75], [0.69, 7.91, 18.23], [2.79, 10.41, 18.54], [4.09, 11.6, 18.77], [1.5, 13.24, 19.58], [0.0, 7.53, 19.82], [2.1, 10.03, 20.13], [4.9, 8.96, 20.6], [4.09, 13.8, 20.85], [0.0, 11.55, 21.09], [2.78, 8.66, 22.36], [1.24, 13.17, 22.82], [3.45, 11.28, 22.8], [0.78, 10.15, 23.54], [2.66, 12.59, 23.71], [1.2, 7.12, 24.01], [4.08, 8.99, 24.85], [5.51, 10.02, 25.07], [2.26, 12.15, 25.38], [5.02, 11.61, 25.59], [0.89, 9.37, 26.46], [2.98, 6.98, 26.22], [3.06, 7.18, 48.88], [4.19, 0.48, 48.71], [0.72, 2.48, 47.45], [3.07, 9.26, 48.24], [3.53, 13.03, 47.35], [3.6, 6.18, 47.31], [4.63, 2.54, 48.77], [1.12, 9.28, 47.22], [1.78, 12.18, 47.31], [4.67, 11.63, 46.66], [2.41, 4.95, 46.38], [5.35, 5.35, 47.02], [3.77, 7.76, 46.11], [0.78, 0.53, 45.82], [0.84, 10.85, 45.97], [0.76, 3.85, 45.93], [0.73, 7.45, 45.68], [3.23, 0.3, 45.7], [4.54, 3.03, 45.24], [1.69, 2.38, 44.77], [2.49, 10.1, 44.84], [5.34, 9.68, 44.63], [1.11, 12.34, 44.33], [3.74, 5.0, 44.03], [3.62, 8.6, 44.1], [3.55, 1.69, 44.13], [3.48, 11.99, 44.02], [0.67, 4.84, 43.95], [5.01, 7.2, 43.57], [2.18, 7.36, 43.4], [5.09, 0.66, 43.23], [2.3, 0.7, 42.73], [3.5, 3.11, 42.6], [0.69, 9.67, 42.39], [0.82, 6.21, 42.38], [0.79, 13.12, 42.37], [0.96, 2.75, 42.33], [3.87, 9.35, 42.15], [2.43, 11.92, 41.86], [5.23, 11.65, 41.6], [4.76, 5.37, 41.4], [1.97, 5.11, 41.13], [0.54, 7.68, 40.84], [3.44, 0.47, 40.66], [3.6, 3.91, 40.63], [3.59, 10.81, 40.62], [3.71, 7.36, 40.6], [0.9, 0.11, 40.4], [2.18, 2.49, 40.14], [4.98, 2.61, 39.9], [2.18, 9.76, 39.6], [4.97, 9.88, 39.36], [3.7, 12.26, 39.1], [0.92, 5.01, 38.89], [0.79, 1.55, 38.88], [0.81, 8.46, 38.87], [0.64, 11.9, 38.84], [3.33, 4.69, 38.65], [4.78, 7.25, 38.36], [1.98, 7.0, 38.11], [2.43, 0.71, 37.9], [5.22, 0.46, 37.64], [1.08, 3.01, 37.34], [3.76, 9.62, 37.16], [3.59, 13.06, 37.13], [3.61, 6.16, 37.12], [3.48, 2.7, 37.11], [0.71, 9.26, 36.9], [5.03, 11.65, 36.64], [2.23, 11.75, 36.4], [5.01, 5.1, 36.1], [2.22, 5.22, 35.86], [3.5, 7.6, 35.6], [0.69, 0.35, 35.4], [0.82, 10.7, 35.38], [0.79, 3.8, 35.37], [0.96, 7.24, 35.34], [3.87, 0.04, 35.16], [2.43, 2.6, 34.86], [5.23, 2.34, 34.6], [4.76, 9.86, 34.4], [1.97, 9.6, 34.14], [0.54, 12.17, 33.85], [3.44, 4.96, 33.66], [3.6, 8.4, 33.63], [3.59, 1.5, 33.62], [3.71, 11.85, 33.6], [0.9, 4.59, 33.42], [2.11, 6.99, 33.25], [4.91, 7.04, 32.77], [2.22, 0.34, 32.62], [4.94, 0.43, 32.45], [3.78, 2.82, 32.03], [0.9, 9.51, 31.89], [0.86, 6.04, 31.83], [0.8, 12.88, 31.9], [0.65, 2.73, 32.0], [3.3, 9.17, 31.66], [4.67, 11.77, 31.36], [1.92, 11.42, 31.03], [2.71, 5.29, 31.21], [5.48, 4.66, 30.72], [1.2, 7.48, 30.34], [3.69, 0.35, 30.46], [3.66, 3.95, 29.98], [3.59, 10.72, 29.97], [3.61, 7.3, 30.22], [0.62, 0.03, 30.02], [4.64, 2.24, 29.01], [2.05, 2.75, 29.7], [5.31, 9.77, 29.44], [2.72, 9.17, 28.71], [3.42, 12.2, 28.61], [0.11, 4.66, 27.37], [0.86, 1.53, 28.79], [0.87, 8.49, 28.51], [1.32, 12.01, 27.72], [3.69, 5.16, 28.4], [0.54, 6.82, 27.52], [1.29, 0.43, 27.22]], "relaxed_positions_A": [[2.87, 1.94, 7.24], [1.74, 6.78, 7.12], [3.39, 4.45, 7.41], [0.62, 3.23, 7.99], [2.85, 5.93, 8.19], [1.46, 0.1, 8.45], [4.24, 1.82, 9.44], [0.0, 2.98, 9.61], [2.1, 5.57, 9.77], [4.93, 4.43, 10.38], [1.33, 2.36, 10.61], [2.8, 0.08, 10.88], [2.79, 4.14, 12.15], [4.29, 1.88, 12.39], [3.49, 6.72, 12.64], [0.69, 5.65, 13.12], [0.0, 1.25, 13.43], [1.3, 2.44, 13.66], [4.29, 4.08, 14.47], [0.0, 5.27, 14.71], [4.9, 0.87, 15.02], [4.9, 6.7, 15.49], [1.3, 4.64, 15.74], [2.79, 2.38, 15.98], [2.79, 6.4, 17.26], [4.29, 4.14, 17.5], [0.69, 2.08, 17.75], [3.49, 1.01, 18.23], [0.0, 3.51, 18.54], [1.3, 4.7, 18.77], [4.29, 6.34, 19.58], [2.79, 0.62, 19.82], [4.9, 3.13, 20.13], [2.1, 2.06, 20.6], [1.3, 6.9, 20.85], [2.79, 4.64, 21.09], [5.54, 1.75, 22.44], [4.32, 6.44, 22.78], [0.72, 4.45, 22.81], [3.52, 3.34, 23.28], [0.06, 5.8, 23.75], [3.79, 0.13, 23.88], [1.35, 2.09, 24.69], [2.64, 3.26, 24.82], [4.81, 5.33, 25.28], [1.91, 4.82, 25.31], [3.72, 2.7, 26.09], [4.01, 0.16, 26.5], [0.08, 8.84, 7.24], [4.53, 13.68, 7.12], [0.6, 11.35, 7.41], [3.41, 10.13, 7.99], [0.05, 12.84, 8.19], [4.26, 7.01, 8.45], [1.45, 8.73, 9.44], [2.79, 9.88, 9.61], [4.89, 12.48, 9.77], [2.14, 11.34, 10.38], [4.12, 9.27, 10.61], [0.01, 6.99, 10.88], [0.0, 11.04, 12.15], [1.5, 8.78, 12.39], [0.69, 13.62, 12.64], [3.49, 12.55, 13.12], [2.79, 8.15, 13.43], [4.09, 9.34, 13.66], [1.5, 10.98, 14.47], [2.79, 12.17, 14.71], [2.1, 7.77, 15.02], [2.1, 13.6, 15.49], [4.09, 11.54, 15.74], [0.0, 9.28, 15.98], [0.0, 13.3, 17.26], [1.5, 11.04, 17.5], [3.49, 8.98, 17.75], [0.69, 7.91, 18.23], [2.79, 10.41, 18.54], [4.09, 11.6, 18.77], [1.5, 13.24, 19.58], [0.0, 7.53, 19.82], [2.1, 10.03, 20.13], [4.9, 8.96, 20.6], [4.09, 13.8, 20.85], [0.0, 11.55, 21.09], [2.79, 8.67, 22.39], [1.26, 13.18, 22.78], [3.46, 11.28, 22.78], [0.79, 10.16, 23.52], [2.66, 12.59, 23.68], [1.2, 7.12, 24.0], [4.1, 8.97, 24.84], [5.51, 10.02, 25.06], [2.24, 12.15, 25.34], [5.0, 11.6, 25.58], [0.91, 9.37, 26.44], [2.99, 6.98, 26.24], [3.05, 7.18, 48.87], [4.17, 0.47, 48.69], [0.71, 2.48, 47.43], [3.06, 9.26, 48.22], [3.52, 13.03, 47.33], [3.59, 6.18, 47.3], [4.62, 2.54, 48.76], [1.11, 9.28, 47.2], [1.77, 12.18, 47.29], [4.66, 11.63, 46.64], [2.4, 4.94, 46.37], [5.34, 5.34, 47.0], [3.76, 7.76, 46.1], [0.77, 0.53, 45.81], [0.83, 10.85, 45.96], [0.75, 3.85, 45.92], [0.71, 7.45, 45.66], [3.21, 0.3, 45.68], [4.53, 3.03, 45.23], [1.68, 2.38, 44.75], [2.48, 10.1, 44.83], [5.33, 9.68, 44.61], [1.1, 12.34, 44.31], [3.73, 5.0, 44.01], [3.61, 8.6, 44.09], [3.54, 1.69, 44.12], [3.47, 11.99, 44.01], [0.66, 4.83, 43.93], [5.0, 7.2, 43.55], [2.17, 7.35, 43.39], [5.08, 0.66, 43.22], [2.29, 0.7, 42.72], [3.49, 3.11, 42.58], [0.68, 9.67, 42.38], [0.8, 6.21, 42.36], [0.78, 13.12, 42.35], [0.95, 2.75, 42.32], [3.85, 9.35, 42.14], [2.42, 11.92, 41.84], [5.22, 11.65, 41.59], [4.75, 5.37, 41.38], [1.96, 5.11, 41.12], [0.53, 7.67, 40.83], [3.43, 0.47, 40.65], [3.59, 3.91, 40.61], [3.57, 10.81, 40.6], [3.7, 7.36, 40.59], [0.89, 0.11, 40.39], [2.16, 2.49, 40.12], [4.97, 2.61, 39.89], [2.17, 9.76, 39.59], [4.96, 9.88, 39.34], [3.69, 12.26, 39.08], [0.91, 5.01, 38.88], [0.78, 1.55, 38.87], [0.8, 8.46, 38.85], [0.63, 11.9, 38.82], [3.32, 4.69, 38.64], [4.76, 7.25, 38.35], [1.97, 7.0, 38.09], [2.42, 0.71, 37.89], [5.21, 0.46, 37.62], [1.06, 3.01, 37.33], [3.74, 9.62, 37.14], [3.58, 13.05, 37.11], [3.6, 6.15, 37.1], [3.47, 2.7, 37.09], [0.7, 9.26, 36.89], [5.02, 11.65, 36.63], [2.22, 11.75, 36.38], [5.0, 5.1, 36.09], [2.21, 5.22, 35.84], [3.49, 7.6, 35.59], [0.68, 0.35, 35.38], [0.8, 10.7, 35.37], [0.78, 3.8, 35.36], [0.95, 7.24, 35.32], [3.85, 0.03, 35.14], [2.42, 2.6, 34.85], [5.22, 2.33, 34.59], [4.75, 9.86, 34.39], [1.96, 9.6, 34.12], [0.53, 12.16, 33.83], [3.43, 4.96, 33.65], [3.59, 8.39, 33.62], [3.57, 1.49, 33.61], [3.7, 11.85, 33.59], [0.9, 4.59, 33.39], [2.1, 7.0, 33.22], [4.89, 7.04, 32.72], [2.22, 0.32, 32.58], [4.95, 0.44, 32.44], [3.77, 2.81, 32.0], [0.89, 9.49, 31.89], [0.85, 6.03, 31.8], [0.78, 12.86, 31.88], [0.64, 2.72, 31.99], [3.3, 9.17, 31.63], [4.65, 11.78, 31.33], [1.9, 11.41, 31.0], [2.7, 5.28, 31.19], [5.47, 4.64, 30.69], [1.2, 7.48, 30.33], [3.68, 0.35, 30.46], [3.65, 3.94, 29.97], [3.58, 10.71, 29.95], [3.61, 7.29, 30.24], [0.62, 0.0, 29.98], [4.62, 2.23, 29.01], [2.03, 2.73, 29.7], [5.32, 9.77, 29.42], [2.71, 9.16, 28.69], [3.38, 12.19, 28.58], [0.1, 4.66, 27.37], [0.85, 1.53, 28.77], [0.87, 8.48, 28.51], [1.27, 12.01, 27.76], [3.68, 5.14, 28.36], [0.52, 6.82, 27.5], [1.27, 0.41, 27.21]], "largest_force_eV_per_A": 0.067}, "notes_on_the_results": {"warnings": ["In the slab of PbZrO₃, the elements' potentials have shifted from the bulk's by amounts that differ by 0.35 eV, and their mean places its edges.", "PbZrO₃'s bare levels, and so the dipole, are those of its partly filled plane, and may be far from a real surface's. So may the line-up, where the crystals hardly bond.", "The joined cell has rearranged, moving an atom of Ba in BaMoO₄ by 1.6 Å, and another search could end elsewhere.", "Alone, the slab of PbZrO₃ has rearranged, moving an atom of Pb by 1.2 Å, much as in the joined cell. Its bare levels are that slab's, and the work is measured against it."]}, "run_times": ["structure search with the learned potential PET-MAD and D3 (216 atoms): 684 s on 16 vCPUs (AMD EPYC).", "r²SCAN+rVV10 potentials and edges of a bulk crystal in our DFT code, 2 runs (12 to 40 atoms): 6 to 16 s each on 16 vCPUs (AMD EPYC, Intel Xeon).", "HSE06 band edges of a bulk crystal in our DFT code (12 atoms): 9 s on 16 vCPUs (AMD EPYC).", "HSE06 band edges of a bulk crystal in our DFT code (40 atoms): 50 s on 60 vCPUs (AMD EPYC).", "r²SCAN+rVV10 relaxation of a slab in our DFT code, 3 runs (96 to 216 atoms): 433 to 1,187 s each on 16 vCPUs (Intel Xeon).", "r²SCAN+rVV10 single point of a slab in our DFT code, 3 runs (96 to 216 atoms): 92 to 491 s each on 16 vCPUs (Intel Xeon)."]}